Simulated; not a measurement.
{"formula": "Ni6SnS2", "space_group": "I4mm", "property": "Bader charges", "method": {"name": "r²SCAN, with Bader's analysis of the density", "program": "our DFT code", "known_error": "In our tests on over 100 crystals, our DFT code's and VASP's mean charges of an element differed by 0.01 e in the median, and by about 0.3 e at most, in perchlorates, where our DFT code's match a calculation with all the electrons."}, "notes": ["Sites are numbered by element in the order of the structure's list, and are given only where an element's atoms differ by 0.05 e or more.", "A Bader charge is not an oxidation state: in a salt it's usually smaller, and in an alloy it also counts how the atoms share the space.", "Our own script averages the atoms' charges, and gives any maximum of the density on a bond between two like atoms of a non-metal or metalloid to those atoms.", "Electrons between the atoms, as in an electride, count as an atom's unless the density has a maximum there.", "The values leave out spin–orbit coupling."], "caution": "The crystal's structure or ground state is in some doubt; see the notes after the results.", "values": {"mean_charges_e": {"Ni": 0.12, "Sn": 0.56, "S": -0.64}, "charges_of_unlike_sites_e": {"Ni1": -0.22, "Ni2": 0.45, "Ni3": 0.16, "Ni4": 0.08}, "mean_basin_volumes_Å3": {"Ni": 11.2, "Sn": 14.7, "S": 17.9}}, "structure": {"cell": {"a": 3.609, "c": 18.043}, "sites": [["Ni", "2a", 0, 0, 0], ["Ni", "2a", 0, 0, 0.2915], ["Ni", "4b", 0, 0.5, 0.1056], ["Ni", "4b", 0, 0.5, 0.3928], ["Sn", "2a", 0, 0, 0.4984], ["S", "2a", 0, 0, 0.1745], ["S", "2a", 0, 0, 0.8182]], "relaxed_in": "r²SCAN", "starting_structure": "a guess, made by putting other elements into another crystal's structure, and relaxing or resizing it with learned potentials"}, "ground_state": {"method": "r²SCAN", "program": "our DFT code", "energy_above_hull_meV_per_atom": 41, "magnetic_order": "ferrimagnetic", "kind_of_order_is_decided_in_this_method": false}, "notes_on_the_results": {"notes": ["The remaining notes are on the crystal's structure and ground state.", "The magnetic order is undecided, since the lowest states are too close to rank with confidence. DFT often gives a metal weak moments that the real one lacks, so this one's may not be real."]}, "run_times": {"this_property": ["Our DFT code, r²SCAN single point with Bader charges (18 atoms, 400 k-points, spin-polarised): 6.2 min on 16 vCPUs (AMD EPYC)."]}}